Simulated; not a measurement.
{"material": "P6₃/mmc Er(0001) on I4/mmm Ba₂ZrO₄(001)", "family": "metals on semiconductors and insulators", "design": {"substrate": "Ba2ZrO4", "film": "Er", "fit": 1}, "method": "One abrupt interface between two stoichiometric slabs in vacuum, at 0 K, with the film strained to the substrate. Indices are on the axes of each space group's standard setting. Each crystal was relaxed beforehand in r²SCAN+rVV10 in VASP. The learned potential PET-MAD ranked its faces and endings, and with D3 chose the arrangement, and but for magnetic metals and some other magnets set the film's thinning and inner displacements and each slab's far face, which DFT holds as they are. r²SCAN+rVV10 in our DFT code (PAW, 480 eV, dipole correction) relaxed up to 6 Å on each side of the interface, and the same atoms of each slab alone, for up to three pairs of endings. The values are those of the pair with the highest work of separation less the cost of its two cuts, which is the potential's less what the bare slabs gain in DFT. Band edges are those of the unstrained bulk crystals in HSE06, plus any spin–orbit shift from r²SCAN in VASP, lined up by the atoms' potentials in each slab's middle, and followed to the interface along any field there.", "check_against_measurements": {"summary": "The barriers were compared with published measurements on 249 pairs, whatever face was measured and with a pair's two barriers related by its measured gap, and were 0.45 eV off for electrons and 0.53 for holes (root mean square), with the largest misses on wide gaps. Their differences between two substrates under one metal beat predicting none, though for electrons only narrowly without the gaps of over 5 eV, but those between two metals on one substrate didn't: they were 0.44 eV off against 0.38, though 70% of those measured at 0.2 eV or more had the right sign. The works were compared with those of 62 pairs, mostly from liquid drops on ceramics or glass and then raised by 28% (the median by which the solid metals' calculated surface energies exceed their liquids' measured surface tensions), and were 0.76 J/m² too high on average, most of all on nitrides, SiC and diamond, and their differences were worse than predicting none (1.04 against 0.54 J/m²). The dipole is unchecked. Where two metals' barriers were calculated to differ by 0.65 eV or more, the measured difference was typically a third of that, so a ranking of metals is the calculation's, and may not hold in real contacts. The 25 electron barriers that were calculated at 0.6 eV or less, with 1.5 eV or more for holes, were 0.5 eV too low on average. About a fifth of the library was added after this comparison: most of its magnets, ordered alloys and semimetals, every crystal of over 24 atoms, and those with Pr, Nd or a noble gas. Eleven electron barriers with those metals, seven of them Cr's, were then 0.77 eV off, or 0.43 without Cr on BN, which was 2.2 eV too low. Three more were stopped unfinished.", "properties": {"electron barrier": {"bar": "missed, with an error in a change of substrate of 0.63 eV, against a bar of 0.40 and 1.31 for predicting no change", "least_change_taken_as_resolved": "0.65 eV"}, "hole barrier": {"bar": "missed, with an error in a change of substrate of 0.80 eV, against a bar of 0.40 and 1.71 for predicting no change", "least_change_taken_as_resolved": "0.8 eV"}}, "failed": {"a barrier's change between two metals on one substrate": "an error of 0.44 eV, against a bar of 0.40 and 0.38 for predicting no change", "work of separation": "an error in a change of 1.04 J/m², against a bar of 0.45 and 0.54 for predicting no change"}}, "known_limit": "Against measurements of liquid metals on crystals with a gap, this method's works of separation did worse than predicting no change. They are those of ideal, clean faces, and can be many times the measured ones, above all on diamond, SiC and nitrides. Where our DFT code holds a lanthanide's 4f shell in the core, it uses pslibrary's PAW files with an added f projector. That projector was set by agreement with VASP, so a repeat in VASP isn't wholly independent. Our DFT code often warns that a k-mesh, which is shifted off Γ, lacks the crystal's symmetry. For 107 bulk crystals with that warning, the HSE06 gaps were within 0.1 eV of VASP's. Its effect on the slabs is untested.", "warnings": ["The 4f electrons of Er are held in the core, as for a trivalent atom, by pslibrary's PAW files with an added f projector that was set by agreement with VASP.", "Nothing tests how far the two crystals would react in time, or whether this interface could be grown. Other faces, endings or oxygen contents can give very different values."], "caution": "Some of these results are doubtful; see the notes after them.", "substrate": {"formula": "Ba2ZrO4", "space_group": "I4/mmm", "lattice_lengths_A": [4.182, 4.182, 13.431], "face": "(001)", "cells_in_the_ending": 1, "outer_planes_before_relaxing": "BaO, ZrO₂ at 2.1 Å", "on_the_relaxed_bare_face": "each element's outermost atom lies at a depth of 0.0 Å for O, 0.1 Å for Ba and 2.1 Å for Zr", "hse06_gap_eV": 4.61, "r2scan_rvv10_gap_without_spin_orbit_coupling_eV": 3.61, "spin_orbit_coupling_included": true, "bare_ionisation_energy_eV": 4.75, "bare_electron_affinity_eV": 0.14}, "film": {"formula": "Er", "space_group": "P6_3/mmc", "lattice_lengths_A": [3.568, 3.568, 5.516], "face": "(0001)", "cells_in_the_ending": 1, "outer_planes_before_relaxing": "Er, Er at 2.8 Å", "note": "The lattice lengths are the unstrained crystal's, and the bare levels the strained film's.", "bare_work_function_eV": 3.5}, "fit": "5 cells of Er(0001) on 3 of Ba₂ZrO₄(001), with [1-100] along [1-10], in 52.5 Å² and 88 atoms; the film is strained by −0.6% and −4.3% in the plane and +2.1% along its normal", "values": {"electron_barrier_eV": 0.29, "hole_barrier_eV": 4.32, "work_of_separation_J_per_m2": 1.49, "shortest_distance_across_A": 2.18, "interface_dipole_eV": 3.07}, "standard_errors": {"electron_barrier_eV": 0.2, "hole_barrier_eV": 0.2, "interface_dipole_eV": 0.2}, "definitions": {"electron_barrier_eV": "The substrate's conduction edge less the Fermi level.", "hole_barrier_eV": "The Fermi level less the substrate's valence edge.", "work_of_separation_J_per_m2": "The energy to part the interface into two relaxed slabs, with the film still strained.", "shortest_distance_across_A": "The shortest distance between an atom of the substrate and one of the film.", "interface_dipole_eV": "How far joining raises the film's levels against the substrate's, from where a common vacuum level puts them.", "standard_errors": "Rough allowances for tied endings, a field in a slab, charge in r²SCAN's bands or a semimetal's gap on the k-mesh. They aren't statistical, and leave out the method's own error."}, "search": ["the learned potential PET-MAD, with D3's dispersion, relaxed 32 placings, and has a work of separation of 1.45 J/m² for this one", "Ba₂ZrO₄ ends, before relaxing and in one cell of its face, in BaO, ZrO₂ at 2.1 Å", "Er ends, before relaxing and in one cell of its face, in Er, Er at 2.8 Å", "the potential has no spin, and was given Y in place of Er"], "other_endings": [], "bonding": "shortest distance across 2.18 Å (Er–O, the film's atom first); contacts within 1.17 times their covalent radii and 0.7 Å of both atoms' shortest: Er–O 5.7 per nm² at 2.18–2.22 Å, Er–Ba 3.8 per nm² at 3.59 Å", "structure": {"cell_A": [[4.182, 4.182, 0.0], [-8.363, 4.182, 0.0], [0.0, 0.0, 46.08]], "symbols": "O Ba Zr O O Ba O O Ba Zr O O Ba O O Ba Zr O O Ba O O Ba Zr O O Ba O O Ba Zr O O Ba O O Ba Zr O O Ba O O Ba Zr O O Ba O O Ba Zr O O Ba O O Ba Zr O O Ba O Er Er Er Er Er Er Er Er Er Er Er Er Er Er Er Er Er Er Er Er Er Er Er Er Er", "substrate_atoms": 63, "positions_from_the_learned_potential_A": [[-4.19, 4.19, 6.69], [-2.09, 6.28, 6.81], [-4.18, 4.18, 8.75], [-2.1, 4.18, 8.76], [-4.19, 6.27, 8.76], [-2.09, 6.27, 10.76], [-4.19, 4.19, 10.9], [-2.09, 6.27, 13.37], [-4.18, 4.18, 13.5], [-2.09, 6.27, 15.48], [-4.18, 6.27, 15.48], [-2.09, 4.18, 15.48], [-4.18, 4.18, 17.47], [-2.09, 6.27, 17.6], [-4.17, 4.17, 20.13], [-2.09, 6.26, 20.17], [-4.18, 4.18, 22.18], [-2.09, 4.17, 22.25], [-4.18, 6.27, 22.25], [-2.1, 6.27, 24.14], [-4.15, 4.14, 24.38], [4.17, 4.19, 6.69], [-6.27, 6.28, 6.81], [-0.0, 0.0, 8.75], [-6.28, 4.18, 8.76], [-0.01, 2.09, 8.76], [2.09, 2.09, 10.76], [-0.01, 0.01, 10.9], [2.09, 2.09, 13.37], [0.0, 0.0, 13.5], [2.09, 2.09, 15.48], [-0.0, 2.09, 15.48], [-6.27, 4.18, 15.48], [0.0, 0.0, 17.47], [2.09, 2.09, 17.6], [-4.18, 8.36, 20.13], [-6.27, 6.27, 20.17], [4.18, 4.18, 22.18], [-6.27, 4.17, 22.25], [-0.0, 2.09, 22.25], [-6.27, 6.26, 24.14], [-0.04, 0.02, 24.38], [-0.01, 4.19, 6.69], [-2.09, 2.09, 6.81], [-0.0, 4.18, 8.75], [2.09, 4.18, 8.76], [-0.01, 6.27, 8.76], [-2.09, 2.09, 10.76], [-0.01, 4.19, 10.9], [-2.09, 2.09, 13.37], [-0.0, 4.18, 13.5], [-2.09, 2.09, 15.48], [0.0, 6.27, 15.48], [2.09, 4.18, 15.48], [-0.0, 4.18, 17.47], [-2.09, 2.09, 17.6], [-0.01, 4.17, 20.14], [-2.09, 2.09, 20.18], [0.0, 4.18, 22.19], [2.09, 4.18, 22.23], [0.01, 6.27, 22.24], [-2.08, 2.1, 24.16], [0.02, 4.18, 24.43], [-0.55, 3.61, 39.39], [1.36, 3.02, 36.56], [-0.56, 3.62, 33.61], [1.27, 3.14, 30.85], [0.04, 4.21, 26.64], [-3.06, 6.12, 39.39], [-1.15, 5.53, 36.56], [-3.07, 6.13, 33.61], [-1.05, 5.45, 30.85], [-2.2, 6.33, 28.17], [-3.9, 2.78, 39.39], [-1.99, 2.19, 36.56], [-3.91, 2.78, 33.61], [-1.97, 2.2, 28.95], [-4.12, 4.08, 26.56], [2.79, 4.45, 39.39], [-3.66, 8.04, 36.56], [2.78, 4.46, 33.61], [-3.74, 8.11, 30.55], [4.08, 4.23, 26.56], [-6.41, 5.29, 39.39], [-4.5, 4.7, 36.56], [-6.42, 5.29, 33.61], [-4.42, 4.61, 30.54], [-6.21, 6.13, 28.17]], "relaxed_positions_A": [[-4.19, 4.19, 6.69], [-2.09, 6.28, 6.81], [-4.18, 4.18, 8.75], [-2.1, 4.18, 8.76], [-4.19, 6.27, 8.76], [-2.09, 6.27, 10.76], [-4.19, 4.19, 10.9], [-2.09, 6.27, 13.37], [-4.18, 4.18, 13.5], [-2.09, 6.27, 15.48], [-4.18, 6.27, 15.48], [-2.09, 4.18, 15.48], [-4.18, 4.18, 17.47], [-2.09, 6.27, 17.6], [-4.2, 4.19, 20.1], [-2.09, 6.26, 20.23], [-4.19, 4.16, 22.19], [-2.1, 4.17, 22.18], [-4.2, 6.26, 22.24], [-2.16, 6.3, 24.22], [-4.08, 4.06, 24.35], [4.17, 4.19, 6.69], [-6.27, 6.28, 6.81], [-0.0, 0.0, 8.75], [-6.28, 4.18, 8.76], [-0.01, 2.09, 8.76], [2.09, 2.09, 10.76], [-0.01, 0.01, 10.9], [2.09, 2.09, 13.37], [0.0, 0.0, 13.5], [2.09, 2.09, 15.48], [0.0, 2.09, 15.48], [-6.27, 4.18, 15.48], [0.0, 0.0, 17.47], [2.09, 2.09, 17.6], [-4.18, 8.34, 20.1], [-6.29, 6.27, 20.22], [4.17, 4.17, 22.19], [-6.28, 4.16, 22.24], [-0.01, 2.08, 22.18], [-6.24, 6.2, 24.22], [-0.12, 0.09, 24.35], [-0.01, 4.19, 6.69], [-2.09, 2.09, 6.81], [-0.0, 4.18, 8.75], [2.09, 4.18, 8.76], [-0.01, 6.27, 8.76], [-2.09, 2.09, 10.76], [-0.01, 4.19, 10.9], [-2.09, 2.09, 13.37], [0.0, 4.18, 13.5], [-2.09, 2.09, 15.48], [0.0, 6.27, 15.48], [2.09, 4.18, 15.48], [0.0, 4.18, 17.47], [-2.09, 2.09, 17.6], [-0.01, 4.17, 20.1], [-2.1, 2.08, 20.2], [-0.01, 4.17, 22.21], [2.08, 4.17, 22.17], [-0.0, 6.26, 22.17], [-2.09, 2.09, 24.05], [-0.0, 4.18, 24.39], [-0.45, 3.72, 38.63], [1.46, 3.12, 35.8], [-0.46, 3.72, 32.85], [1.41, 3.26, 30.26], [0.02, 4.2, 26.61], [-2.96, 6.22, 38.63], [-1.05, 5.63, 35.8], [-2.97, 6.23, 32.85], [-0.93, 5.6, 30.27], [-2.41, 6.49, 27.8], [-3.8, 2.88, 38.63], [-1.89, 2.29, 35.8], [-3.81, 2.88, 32.85], [-1.84, 2.35, 29.37], [-3.89, 3.81, 26.51], [2.89, 4.55, 38.63], [-3.56, 8.14, 35.8], [2.88, 4.56, 32.85], [-3.64, 8.2, 30.09], [3.81, 4.47, 26.51], [-6.31, 5.39, 38.63], [-4.39, 4.8, 35.8], [-6.32, 5.39, 32.85], [-4.34, 4.73, 30.1], [-6.06, 5.94, 27.8]], "largest_force_eV_per_A": 0.044}, "notes_on_the_results": {"warnings": ["The Fermi level has reached r²SCAN's own conduction band, whose carriers hold it back, so the barriers are less sure. The edges are read just behind the relaxed atoms."]}, "run_times": ["structure search with the learned potential PET-MAD and D3 (88 atoms): 221 s on 16 vCPUs (AMD EPYC).", "r²SCAN+rVV10 potentials and edges of a bulk crystal in our DFT code (7 atoms): 8 s on 16 vCPUs (AMD EPYC).", "HSE06 band edges of a bulk crystal in our DFT code (7 atoms): 9 s on 16 vCPUs (AMD EPYC).", "r²SCAN+rVV10 relaxation of a slab in our DFT code (88 atoms): 2,092 s on 16 vCPUs (AMD EPYC).", "r²SCAN+rVV10 single point of a slab in our DFT code (88 atoms): 2,574 s on 16 vCPUs (AMD EPYC).", "r²SCAN+rVV10 relaxation of a slab in our DFT code, 2 runs (25 to 63 atoms): 60 to 98 s each on 16 vCPUs (Intel Xeon).", "r²SCAN+rVV10 single point of a slab in our DFT code, 2 runs (25 to 63 atoms): 26 to 62 s each on 16 vCPUs (AMD EPYC)."]}